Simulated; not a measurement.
{"reaction": "HfI4 + Si(OH)(NH2)3 → Hf(OSi(NH2)3)I3 + HI", "site": "Si(OH)(NH2)3 stands for a silanol on nitride. The surface is silicon nitride.", "what": "Exchange. It breaks Hf–I and H–O, and makes Hf–O and H–I.", "about": "In area-selective deposition, unwanted growth often starts at a few sites or flaws of the surface that should stay bare. This is one first reaction at such a site, of a precursor, a fragment of one, an inhibitor, a co-reactant or a by-product. The second reactant is a small molecule that stands for one site of a surface, and its other groups only cap the bonds that would go on into the solid. It's free in the gas, so it lacks the solid's stiffness, crowding and neighbouring sites, and a cap that bends round and binds can set a value or a trend. Each molecule is taken as a monomer, though some dimerise, as many of Al's do. The entropies and rates are those of two free molecules, so they don't give a chance of sticking to a surface. The reaction was listed by rule, so the same pair may react faster in another way, and its molecules may never have been made. A complex may be held by a cap, and needn't be the lowest. Formulas show which atoms were joined at the start, and no multiple bonds.", "method": {"program": "PySCF 2.15.1, in Gaussian basis sets with density fitting. Elements beyond Kr have scalar-relativistic core potentials, and lighter ones no relativity.", "search": "The learned potential OrbMol-v2 searched each molecule's shapes, conformers and spins. It sought the path from random guesses with the bonds half made, and by drawing the free molecules together, and followed each saddle down on both sides. Isomers of one complex are taken to interconvert freely.", "structures": "The lowest few forms of each molecule and the lowest path's saddles were relaxed in ωB97X-D3(BJ), in def2-TZVP with def2-SVP on C and H. So were that path's intermediates, and the reactants' complex and the deepest one where the potential binds them by over 34 kJ/mol, in one whole spin. That functional also gave the harmonic vibrations (by finite differences), the dipoles, the Mayer bond orders and the Hirshfeld charges, whose free atoms are spherical, spin-restricted Hartree–Fock ones.", "energies": "Single points on those structures in def2-TZVPD, with no counterpoise correction. ωB97M-V is the main method, and each molecule has the spin that is lowest in it. Open shells are unrestricted, and so is a singlet saddle, pair's complex or molecule with a partly filled d shell, where ωB97X-D3(BJ) finds that lower. Those states were tested for stability only in that functional, from which the others start. The d⁰ molecules of Cr, Ru and Os were tested too, unless a doubt says otherwise, but are taken as open shells only where all four functionals prefer that by 8 kJ/mol or more, since exact exchange favours it. Other singlet molecules are restricted and untested. r²SCAN has no exact exchange, and usually puts barriers too low. Spin–orbit coupling is left out, but for the levels of free O, OH and halogen atoms, which are from separate first-order PBE0 runs in our DFT code.", "thermal_terms": "Ideal gases at 1 bar, of rigid rotors with unscaled harmonic vibrations, each in one conformer. The entropy of modes under about 100 cm⁻¹ is damped by Grimme's formula. All the methods share these terms.", "rates": "Transition-state theory from the free reactants over each saddle, with Eckart's tunnelling. That is in series with their meeting, as hard spheres 5 Å across, and with the products' parting, by detailed balance with such a meeting (or for a single product, with its falling apart at kT/h). They're forward rates, in the limit of high pressure, with any complex in a steady state. An error of 10 kJ/mol changes one eightfold at 300 °C. The shared entropies' error can be tenfold too, and isn't in the spread."}, "known_errors": ["Against measurements on small molecules, ωB97M-V missed three of our five marks. Its reaction enthalpies are off by 7 kJ/mol on average (8%) in 27 cases with no transition metal, which passed, and by 20 (24%) in 14 with one, which missed. Its 16 rates of abstraction are off threefold on average, which passed. Its 12 other rates are off twentyfold, and their changes between like cases by 106%, which missed. The worst are its only two of transition metals: Ti(NMe2)4 with NH3 is ten million times too slow, for no known reason, and Fe(CO)4 with H2, which changes spin, 20,000 times too fast. Its 20 activation energies are off by 7 kJ/mol (42%), which missed. In that order CCSD(T), which lacks that Ti case, is off by 6%, 16%, elevenfold, eightfold and 21%. Four more cases have no calculated rate. Nearly all the rates are of silanes and germanes, and none is of Mo, W, Ru, Rh or Ir, nor of an exchange between centres, a silylation, an addition to an oxo or a transfer of O.", "In 47 random cases with a rate, most of them small, a separate search from other random starts gave one over ten times higher in 1 (2%), by 300,000 times, and over ten times lower in 2.", "DFT refines only the potential's lowest saddle for a stage, unless that fails. ", "No site's model was checked against a measurement on a surface. So a small difference between two sites may be chance."], "molecules": {"HfI4": {"spin": "singlet", "reacting_bonds": ["Hf–I 2.64 Å, order 1.26"], "charges_e": ["Hf +0.39"], "dipole_D": 0.0, "symmetry_number": 12}, "Si(OH)(NH2)3": {"spin": "singlet", "reacting_bonds": ["H–O 0.96 Å, order 0.94"], "dipole_D": 1.44, "symmetry_number": 1}, "Hf(OSi(NH2)3)I3": {"spin": "singlet", "reacting_bonds": ["Hf–O 1.94 Å, order 1.09"], "charges_e": ["Hf +0.52"], "dipole_D": 6.74, "symmetry_number": 1}, "HI": {"spin": "singlet", "reacting_bonds": ["H–I 1.61 Å, order 0.99"], "dipole_D": 0.51, "symmetry_number": 1}}, "reaction_enthalpy_at_298_K_kJ_mol": {"ωB97M-V": -71.1, "PW6B95-D3(BJ)": -59.5, "PBE0-D3(BJ)": -57.3, "r²SCAN-D4": -58.8, "range": "13.8 kJ/mol, 22% of their mean size", "signs": "agree"}, "of_which_zero_point_kJ_mol": -8.5, "reaction_entropy_at_298_K_J_mol_K": -29.5, "ωB97M-V_reaction_free_energy_at_1_bar_kJ_mol": {"100 °C": -59.9, "200 °C": -56.5, "300 °C": -53.1, "400 °C": -49.8}, "paths": [{"whole_spin": "singlet", "tries": 224, "path": "The lowest found. A lower one may exist.", "stages": [{"imaginary_mode_cm-1": "587i", "enthalpy_over_the_free_reactants_at_298_K_kJ_mol": {"ωB97M-V": -53.0, "PW6B95-D3(BJ)": -51.9, "PBE0-D3(BJ)": -50.6, "r²SCAN-D4": -47.2, "range": "5.8 kJ/mol, 11% of their mean size", "signs": "agree"}, "of_which_zero_point_kJ_mol": -8.1, "entropy_at_298_K_J_mol_K": -192.4, "parting": ["Hf–I 3.11 Å, order 0.45", "H–O 1.56 Å, order 0.14"], "forming": ["Hf–O 2.07 Å, order 0.77", "H–I 1.70 Å, order 0.77"], "other_bonds_between_the_two": ["Hf–N 2.37 Å, order 0.47"], "charge_on_the_first_reactants_atoms_e": -0.08, "structure_Å": "Hf 0.00 0.00 0.00; I 1.27 1.48 -1.86; I 1.11 0.96 2.29; I 1.24 -2.36 -0.32; I -2.05 -1.44 1.85; N -1.55 1.79 0.17; H -1.97 1.81 1.09; H -1.15 2.70 -0.02; Si -2.55 1.02 -1.11; N -4.17 0.76 -0.71; H -4.88 1.47 -0.81; H -4.50 -0.07 -0.25; N -2.45 2.01 -2.48; H -3.06 1.82 -3.26; H -1.55 2.35 -2.78; O -1.73 -0.41 -1.06; H -2.23 -1.24 0.17"}], "lowest_complexes_found": [{"what": "the reactants' complex", "enthalpy_over_the_free_reactants_at_298_K_kJ_mol": {"ωB97M-V": -143.1, "PW6B95-D3(BJ)": -139.0, "PBE0-D3(BJ)": -133.4, "r²SCAN-D4": -120.6, "range": "22.5 kJ/mol, 17% of their mean size", "signs": "agree"}, "entropy_at_298_K_J_mol_K": -177.9, "parting": ["Hf–I 2.69 Å, order 1.15", "H–O 0.96 Å, order 0.91"], "forming": ["Hf–O 2.28 Å, order 0.35", "H–I 3.42 Å, order 0.00"], "other_bonds_between_the_two": ["Hf–N 2.36 Å, order 0.48"], "charge_on_the_first_reactants_atoms_e": -0.41}]}], "rates": {"°C": [100, 200, 300, 400], "log10_rate_constant_cm3_per_molecule_and_s": {"ωB97M-V": [-9.7, -10.7, -11.6, -12.3], "PW6B95-D3(BJ)": [-9.8, -10.8, -11.7, -12.4], "PBE0-D3(BJ)": [-9.9, -10.9, -11.8, -12.5], "r²SCAN-D4": [-10.1, -11.3, -12.1, -12.7], "range": [0.4, 0.6, 0.5, 0.4]}, "ωB97M-V_log10_chance_per_collision": [-0.1, -1.1, -2.1, -2.8], "ωB97M-V_limited_at_300_°C_by": "a saddle", "ωB97M-V_tunnelling_factor_at_the_highest_saddle": [1.0, 1.0, 1.0, 1.0]}, "doubts": ["Some of these results are doubtful; see the notes after them."], "notes_on_the_results": {"doubts": ["In the product the new group has bent back and binds the metal again (Hf–N 2.41 Å, order 0.40), which lowers its enthalpy and entropy. A surface may not allow that, unless it's by a neighbouring group of the site itself.", "The highest saddle is also held by another of the model's groups (Hf–N 2.37 Å, order 0.47). Unless that is a neighbouring group of the site itself, a surface may not offer it, so the saddle may lie too low.", "Its highest saddle lies below the free reactants in electronic energy, where transition-state theory overstates the rate. No barrier was sought on the way into the complex before it."]}, "run_times": ["search over shapes, conformers and spins, with the learned potential OrbMol-v2, 4 runs (2 to 15 atoms): 7 to 54 s each on 4 vCPUs (AMD EPYC, Intel Xeon).", "ωB97X-D3(BJ) relaxations and vibrations, and single points in four functionals, in PySCF, 2 runs (5 to 12 atoms): 212 to 308 s each on 8 vCPUs (AMD EPYC).", "ωB97X-D3(BJ) relaxations and vibrations, and single points in four functionals, in PySCF (15 atoms): 2,480 s on 16 vCPUs (AMD EPYC).", "ωB97X-D3(BJ) relaxations and vibrations, and single points in four functionals, in PySCF (2 atoms): 11 s on 4 vCPUs (AMD EPYC).", "search for a reaction's path, with the learned potential OrbMol-v2, 2 runs (17 atoms): 434 to 476 s each on 16 vCPUs (AMD EPYC).", "ωB97X-D3(BJ) saddle search and vibrations, and single points in four functionals, in PySCF (17 atoms): 2,382 s on 32 vCPUs (Intel Xeon).", "ωB97X-D3(BJ) relaxation of a complex, its vibrations, and single points in four functionals, in PySCF (17 atoms): 3,061 s on 32 vCPUs (AMD EPYC)."]}